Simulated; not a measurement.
{"material": "P6/mmm TaB₂(10-12) on Pm-3m PbTiO₃(100)", "family": "metals on semiconductors and insulators", "design": {"substrate": "PbTiO3 Pm-3m", "film": "TaB2", "fit": 1}, "method": "One abrupt interface between two stoichiometric slabs in vacuum, at 0 K, with the film strained to the substrate. Indices are on the axes of each space group's standard setting. Each crystal was relaxed beforehand in r²SCAN+rVV10 in VASP. The learned potential PET-MAD ranked its faces and endings, and with D3 chose the arrangement, and but for magnetic metals and some other magnets set the film's thinning and inner displacements and each slab's far face, which DFT holds as they are. r²SCAN+rVV10 in our DFT code (PAW, 480 eV, dipole correction) relaxed up to 6 Å on each side of the interface, and the same atoms of each slab alone, for up to three pairs of endings. The values are those of the pair with the highest work of separation less the cost of its two cuts, which is the potential's less what the bare slabs gain in DFT. Band edges are those of the unstrained bulk crystals in HSE06, plus any spin–orbit shift from r²SCAN in VASP, lined up by the atoms' potentials in each slab's middle, and followed to the interface along any field there.", "check_against_measurements": {"summary": "The barriers were compared with published measurements on 249 pairs, whatever face was measured and with a pair's two barriers related by its measured gap, and were 0.45 eV off for electrons and 0.53 for holes (root mean square), with the largest misses on wide gaps. Their differences between two substrates under one metal beat predicting none, though for electrons only narrowly without the gaps of over 5 eV, but those between two metals on one substrate didn't: they were 0.44 eV off against 0.38, though 70% of those measured at 0.2 eV or more had the right sign. The works were compared with those of 62 pairs, mostly from liquid drops on ceramics or glass and then raised by 28% (the median by which the solid metals' calculated surface energies exceed their liquids' measured surface tensions), and were 0.76 J/m² too high on average, most of all on nitrides, SiC and diamond, and their differences were worse than predicting none (1.04 against 0.54 J/m²). The dipole is unchecked. Where two metals' barriers were calculated to differ by 0.65 eV or more, the measured difference was typically a third of that, so a ranking of metals is the calculation's, and may not hold in real contacts. The 25 electron barriers that were calculated at 0.6 eV or less, with 1.5 eV or more for holes, were 0.5 eV too low on average. About a fifth of the library was added after this comparison: most of its magnets, ordered alloys and semimetals, every crystal of over 24 atoms, and those with Pr, Nd or a noble gas. Eleven electron barriers with those metals, seven of them Cr's, were then 0.77 eV off, or 0.43 without Cr on BN, which was 2.2 eV too low. Three more were stopped unfinished.", "properties": {"electron barrier": {"bar": "missed, with an error in a change of substrate of 0.63 eV, against a bar of 0.40 and 1.31 for predicting no change", "least_change_taken_as_resolved": "0.65 eV"}, "hole barrier": {"bar": "missed, with an error in a change of substrate of 0.80 eV, against a bar of 0.40 and 1.71 for predicting no change", "least_change_taken_as_resolved": "0.8 eV"}}, "failed": {"a barrier's change between two metals on one substrate": "an error of 0.44 eV, against a bar of 0.40 and 0.38 for predicting no change", "work of separation": "an error in a change of 1.04 J/m², against a bar of 0.45 and 0.54 for predicting no change"}}, "known_limit": "Against measurements of liquid metals on crystals with a gap, this method's works of separation did worse than predicting no change. They are those of ideal, clean faces, and can be many times the measured ones, above all on diamond, SiC and nitrides.", "warnings": ["Nothing tests how far the two crystals would react in time, or whether this interface could be grown. Other faces, endings or oxygen contents can give very different values."], "caution": "Some of these results are doubtful; see the notes after them.", "substrate": {"formula": "PbTiO3", "space_group": "Pm-3m", "lattice_lengths_A": [3.93, 3.93, 3.93], "face": "(100)", "cells_in_the_ending": 1, "outer_planes_before_relaxing": "TiO₂, PbO at 2.0 Å", "on_the_relaxed_bare_face": "each element's outermost atom lies at a depth of 0.0 Å for O, 0.2 Å for Ti and 1.8 Å for Pb", "hse06_gap_eV": 2.71, "r2scan_rvv10_gap_without_spin_orbit_coupling_eV": 1.91, "spin_orbit_coupling_included": true, "bare_ionisation_energy_eV": 6.41, "bare_electron_affinity_eV": 3.7}, "film": {"formula": "TaB2", "space_group": "P6/mmm", "lattice_lengths_A": [3.082, 3.082, 3.31], "face": "(10-12)", "cells_in_the_ending": 1, "outer_planes_before_relaxing": "Ta, B at 0.5 Å, B at 0.9 Å, Ta at 1.4 Å", "on_the_relaxed_bare_face": "each element's outermost atom lies at a depth of 0.0 Å for Ta and 0.3 Å for B", "note": "The lattice lengths are the unstrained crystal's, and the bare levels the strained film's.", "bare_work_function_eV": 4.02}, "fit": "4 cells of TaB₂(10-12) on 5 of PbTiO₃(100), with [14-5-3] along [012], in 77.2 Å² and 221 atoms; the film is strained by +0.8% and −1.1% in the plane and +0.1% along its normal", "values": {"electron_barrier_eV": 0.28, "hole_barrier_eV": 2.42, "work_of_separation_J_per_m2": 2.38, "shortest_distance_across_A": 1.98, "interface_dipole_eV": 0.03}, "standard_errors": {"electron_barrier_eV": 0.2, "hole_barrier_eV": 0.2, "interface_dipole_eV": 0.2}, "definitions": {"electron_barrier_eV": "The substrate's conduction edge less the Fermi level.", "hole_barrier_eV": "The Fermi level less the substrate's valence edge.", "work_of_separation_J_per_m2": "The energy to part the interface into two relaxed slabs, with the film still strained.", "shortest_distance_across_A": "The shortest distance between an atom of the substrate and one of the film.", "interface_dipole_eV": "How far joining raises the film's levels against the substrate's, from where a common vacuum level puts them.", "standard_errors": "Rough allowances for tied endings, a field in a slab, charge in r²SCAN's bands or a semimetal's gap on the k-mesh. They aren't statistical, and leave out the method's own error."}, "search": ["the learned potential PET-MAD, with D3's dispersion, relaxed 32 placings of 4 pairs of endings, and has a work of separation of 2.34 J/m² for this one", "PbTiO₃ ends, before relaxing and in one cell of its face, in TiO₂, PbO at 2.0 Å", "TaB₂ ends, before relaxing and in one cell of its face, in Ta, B at 0.5 Å, B at 0.9 Å, Ta at 1.4 Å"], "other_endings": ["in the same DFT with PbTiO₃ ending in PbO, TiO₂ at 2.0 Å, which ranks 0.60 J/m² behind: electron barrier 0.36 eV, hole barrier 2.35 eV, dipole +1.13 eV and work of separation 1.78 J/m², with a bare ionisation energy of 5.24 eV for PbTiO₃ and Ta–O nearest across (its joined cell's furthest atom, of O, moved 1.77 Å; less sure, for charge in r²SCAN's own bands, a rearranged joined cell and the start of a reaction or of mixing)", "in the same DFT with TaB₂ ending in B, B at 0.5 Å, Ta at 0.9 Å, B at 1.4 Å, which ranks 0.74 J/m² behind: electron barrier 0.15 eV, hole barrier 2.56 eV, dipole +1.18 eV and work of separation 1.61 J/m², with a bare work function of 5.03 eV for TaB₂ and B–O nearest across (its joined cell's furthest atom, of O, moved 0.55 Å; less sure, for charge in r²SCAN's own bands)"], "bonding": "shortest distance across 1.98 Å (Ta–O, the film's atom first); contacts within 1.17 times their covalent radii and 0.7 Å of both atoms' shortest: Ta–O 7.8 per nm² at 1.98–2.22 Å, B–Ti 2.6 per nm² at 2.46–2.72 Å, Ta–Ti 3.9 per nm² at 2.73–3.55 Å", "structure": {"cell_A": [[3.93, 7.859, 0.0], [-7.859, 3.93, 0.0], [0.0, 0.0, 43.2]], "symbols": "Pb O Ti O O Pb O Ti O O Pb O Ti O O Pb O Ti O O Pb O Ti O O Pb O Ti O O Pb O Ti O O Pb O Ti O O Pb O Ti O O Pb O Ti O O Pb O Ti O O Pb O Ti O O Pb O Ti O O Pb O Ti O O Pb O Ti O O Pb O Ti O O Pb O Ti O O Pb O Ti O O Pb O Ti O O Pb O Ti O O Pb O Ti O O Pb O Ti O O Pb O Ti O O Pb O Ti O O Pb O Ti O O B B Ta B B Ta B B Ta B B Ta B B Ta B B Ta B B Ta B B Ta B B Ta B B Ta B B Ta B B Ta B B Ta B B Ta B B Ta B B Ta B B Ta B B Ta B B Ta B B Ta B B Ta B B Ta B B Ta B B Ta B B Ta B B Ta B B Ta B B Ta B B Ta B B Ta B B Ta B B Ta", "substrate_atoms": 125, "positions_from_the_learned_potential_A": [[-3.49, 3.98, 6.53], [-2.1, 5.89, 6.52], [-1.84, 5.92, 8.39], [-3.97, 5.86, 8.44], [-2.09, 3.92, 8.4], [-3.72, 3.96, 10.44], [-2.05, 5.88, 10.41], [-1.96, 5.89, 12.37], [-3.93, 5.89, 12.37], [-1.96, 3.93, 12.37], [-3.93, 3.93, 14.34], [-1.96, 5.89, 14.34], [-1.96, 5.89, 16.3], [-3.93, 5.89, 16.3], [-1.96, 3.93, 16.3], [-3.93, 3.93, 18.27], [-1.96, 5.89, 18.27], [-1.96, 5.9, 20.19], [-3.93, 5.93, 20.29], [-2.0, 3.96, 20.21], [-3.82, 3.81, 21.95], [-1.82, 5.91, 22.16], [-2.14, 5.88, 24.01], [-3.96, 5.81, 23.97], [-1.8, 4.1, 24.5], [-3.49, 7.91, 6.53], [-2.1, 9.82, 6.52], [-1.84, 9.85, 8.39], [-3.97, 9.79, 8.44], [-2.09, 7.85, 8.4], [-3.72, 7.89, 10.44], [-2.05, 9.81, 10.41], [-1.96, 9.82, 12.37], [-3.93, 9.82, 12.37], [-1.96, 7.86, 12.37], [-3.93, 7.86, 14.34], [-1.96, 9.82, 14.34], [-1.96, 9.82, 16.3], [-3.93, 9.82, 16.3], [-1.96, 7.86, 16.3], [-3.93, 7.86, 18.27], [-1.96, 9.82, 18.27], [-1.98, 9.77, 20.17], [-3.95, 9.85, 20.16], [-1.97, 7.88, 20.18], [-4.1, 7.86, 22.05], [-2.2, 9.85, 22.14], [-1.79, 9.83, 23.92], [-3.89, 10.03, 24.53], [-1.99, 7.89, 24.29], [-7.42, 3.98, 6.53], [-6.03, 5.89, 6.52], [-5.77, 5.92, 8.39], [-0.04, 1.93, 8.44], [-6.02, 3.92, 8.4], [-7.65, 3.96, 10.44], [-5.98, 5.88, 10.41], [-5.89, 5.89, 12.37], [0.0, 1.96, 12.37], [-5.89, 3.93, 12.37], [0.0, 0.0, 14.34], [-5.89, 5.89, 14.34], [-5.89, 5.89, 16.3], [0.0, 1.96, 16.3], [-5.89, 3.93, 16.3], [0.0, 0.0, 18.27], [-5.89, 5.89, 18.27], [-5.94, 5.82, 20.19], [0.0, 2.01, 20.17], [-5.87, 3.95, 20.2], [3.81, 7.71, 22.34], [-6.03, 5.87, 22.23], [-5.78, 5.82, 24.07], [-0.01, 2.03, 24.38], [-6.02, 3.88, 24.31], [0.44, 3.98, 6.53], [1.83, 5.89, 6.52], [2.09, 5.92, 8.39], [-0.04, 5.86, 8.44], [1.84, 3.92, 8.4], [0.21, 3.96, 10.44], [1.88, 5.88, 10.41], [1.96, 5.89, 12.37], [-0.0, 5.89, 12.37], [1.96, 3.93, 12.37], [0.0, 3.93, 14.34], [1.96, 5.89, 14.34], [1.96, 5.89, 16.3], [-0.0, 5.89, 16.3], [1.96, 3.93, 16.3], [0.0, 3.93, 18.27], [1.96, 5.89, 18.27], [1.97, 5.85, 20.19], [0.03, 5.94, 20.21], [-5.86, 7.88, 20.29], [-0.03, 3.87, 22.38], [2.04, 5.97, 22.25], [2.02, 5.73, 24.42], [0.03, 5.81, 24.27], [-5.77, 7.87, 24.05], [0.44, 7.91, 6.53], [-2.1, 1.96, 6.52], [-1.84, 1.99, 8.39], [-0.04, 9.79, 8.44], [1.84, 7.85, 8.4], [0.21, 7.89, 10.44], [-2.05, 1.95, 10.41], [-1.96, 1.96, 12.37], [-0.0, 9.82, 12.37], [1.96, 7.86, 12.37], [0.0, 7.86, 14.34], [-1.96, 1.96, 14.34], [-1.96, 1.96, 16.3], [-0.0, 9.82, 16.3], [1.96, 7.86, 16.3], [0.0, 7.86, 18.27], [-1.96, 1.96, 18.27], [-1.91, 1.94, 20.23], [-3.94, 2.01, 20.31], [1.96, 7.9, 20.3], [0.19, 7.6, 22.23], [-1.84, 2.16, 22.27], [-2.06, 1.84, 24.26], [-3.92, 2.09, 23.9], [1.91, 7.92, 24.08], [-1.61, 1.44, 36.68], [-1.36, 3.16, 36.44], [-3.49, 2.45, 35.85], [-1.86, 9.54, 35.63], [-5.58, 3.39, 35.17], [-0.9, 1.67, 34.49], [0.75, 8.78, 34.07], [-2.93, 2.64, 33.6], [-1.23, 9.75, 33.17], [-1.49, 3.12, 32.67], [-1.26, 4.83, 32.21], [1.41, 8.99, 31.76], [-0.83, 8.25, 31.29], [-0.62, 9.95, 30.83], [-0.89, 3.32, 30.35], [-3.13, 2.57, 29.87], [-2.9, 4.28, 29.41], [-0.24, 8.45, 28.96], [-0.5, 1.82, 28.52], [-2.23, 9.43, 27.99], [-2.51, 2.77, 27.57], [-0.79, 9.93, 26.85], [-4.5, 3.76, 26.74], [-2.84, 10.92, 26.19], [-4.56, 10.28, 36.68], [-0.38, 0.21, 36.44], [1.42, 7.36, 35.85], [-0.87, 6.6, 35.63], [-0.67, 8.3, 35.17], [-3.85, 10.51, 34.49], [1.74, 5.83, 34.07], [1.98, 7.55, 33.6], [-0.25, 6.8, 33.17], [3.43, 8.03, 32.67], [-0.28, 1.88, 32.21], [2.39, 6.05, 31.76], [0.15, 5.3, 31.29], [0.36, 7.01, 30.82], [0.09, 0.36, 30.35], [1.78, 7.48, 29.88], [-1.93, 1.34, 29.42], [0.76, 5.5, 28.94], [-3.45, 10.65, 28.47], [-1.23, 6.46, 28.01], [2.41, 7.72, 27.6], [0.23, 6.98, 26.99], [0.38, 8.67, 26.68], [-1.77, 7.89, 26.26], [-3.58, 7.33, 36.68], [-3.32, 9.05, 36.44], [-5.45, 8.34, 35.85], [0.11, 3.65, 35.63], [0.31, 5.35, 35.17], [-2.87, 7.57, 34.49], [-5.14, 6.81, 34.07], [-4.89, 8.53, 33.6], [0.73, 3.86, 33.17], [-3.45, 9.01, 32.67], [-3.23, 10.72, 32.21], [-4.49, 7.03, 31.76], [1.13, 2.35, 31.29], [1.35, 4.06, 30.82], [-2.86, 9.21, 30.33], [-5.09, 8.46, 29.88], [2.99, 6.25, 29.42], [-6.12, 6.47, 28.96], [-2.45, 7.7, 28.48], [-0.26, 3.54, 28.03], [-4.46, 8.66, 27.61], [1.22, 4.0, 26.99], [1.44, 5.72, 26.69], [-0.72, 4.99, 26.14], [-2.59, 4.38, 36.68], [-2.34, 6.11, 36.44], [-4.47, 5.4, 35.85], [-6.77, 4.63, 35.63], [-6.56, 6.34, 35.17], [-1.89, 4.62, 34.49], [-4.16, 3.86, 34.07], [-3.91, 5.58, 33.6], [-6.14, 4.84, 33.17], [-2.47, 6.06, 32.67], [-2.25, 7.78, 32.21], [-3.5, 4.08, 31.76], [-5.74, 3.33, 31.3], [-5.53, 5.04, 30.83], [-1.87, 6.25, 30.33], [-4.11, 5.51, 29.87], [-3.88, 7.22, 29.41], [-5.15, 3.53, 28.98], [-1.47, 4.75, 28.44], [-7.13, 4.51, 28.04], [-3.48, 5.72, 27.58], [-5.66, 4.99, 26.96], [-5.49, 6.68, 26.67], [0.17, 2.05, 26.32]], "relaxed_positions_A": [[-3.49, 3.98, 6.53], [-2.1, 5.89, 6.52], [-1.84, 5.92, 8.39], [-3.97, 5.86, 8.44], [-2.09, 3.92, 8.4], [-3.72, 3.96, 10.44], [-2.05, 5.88, 10.41], [-1.96, 5.89, 12.37], [-3.93, 5.89, 12.37], [-1.96, 3.93, 12.37], [-3.93, 3.93, 14.34], [-1.96, 5.89, 14.34], [-1.96, 5.89, 16.3], [-3.93, 5.89, 16.3], [-1.96, 3.93, 16.3], [-3.93, 3.93, 18.27], [-1.96, 5.89, 18.27], [-1.93, 5.88, 20.19], [-3.94, 5.94, 20.3], [-2.01, 3.97, 20.2], [-3.84, 3.82, 21.97], [-1.83, 5.92, 22.15], [-2.12, 5.88, 23.99], [-3.94, 5.82, 23.93], [-1.78, 4.11, 24.53], [-3.49, 7.91, 6.53], [-2.1, 9.82, 6.52], [-1.84, 9.85, 8.39], [-3.97, 9.79, 8.44], [-2.09, 7.85, 8.4], [-3.72, 7.89, 10.44], [-2.05, 9.81, 10.41], [-1.96, 9.82, 12.37], [-3.93, 9.82, 12.37], [-1.96, 7.86, 12.37], [-3.93, 7.86, 14.34], [-1.96, 9.82, 14.34], [-1.96, 9.82, 16.3], [-3.93, 9.82, 16.3], [-1.96, 7.86, 16.3], [-3.93, 7.86, 18.27], [-1.96, 9.82, 18.27], [-1.96, 9.76, 20.19], [-3.95, 9.86, 20.15], [-1.99, 7.88, 20.19], [-4.07, 7.82, 22.08], [-2.19, 9.85, 22.14], [-1.79, 9.81, 23.93], [-3.9, 10.07, 24.51], [-1.95, 7.88, 24.27], [-7.42, 3.98, 6.53], [-6.03, 5.89, 6.52], [-5.77, 5.92, 8.39], [-0.04, 1.93, 8.44], [-6.02, 3.92, 8.4], [-7.65, 3.96, 10.44], [-5.98, 5.88, 10.41], [-5.89, 5.89, 12.37], [0.0, 1.96, 12.37], [-5.89, 3.93, 12.37], [0.0, 0.0, 14.34], [-5.89, 5.89, 14.34], [-5.89, 5.89, 16.3], [0.0, 1.96, 16.3], [-5.89, 3.93, 16.3], [0.0, 0.0, 18.27], [-5.89, 5.89, 18.27], [-5.93, 5.82, 20.23], [-0.0, 2.02, 20.16], [-5.88, 3.95, 20.21], [3.85, 7.74, 22.38], [-6.03, 5.88, 22.23], [-5.78, 5.81, 24.13], [0.01, 2.04, 24.34], [-5.99, 3.87, 24.27], [0.44, 3.98, 6.53], [1.83, 5.89, 6.52], [2.09, 5.92, 8.39], [-0.04, 5.86, 8.44], [1.84, 3.92, 8.4], [0.21, 3.96, 10.44], [1.88, 5.88, 10.41], [1.96, 5.89, 12.37], [0.0, 5.89, 12.37], [1.96, 3.93, 12.37], [0.0, 3.93, 14.34], [1.96, 5.89, 14.34], [1.96, 5.89, 16.3], [0.0, 5.89, 16.3], [1.96, 3.93, 16.3], [0.0, 3.93, 18.27], [1.96, 5.89, 18.27], [1.99, 5.85, 20.21], [0.03, 5.95, 20.2], [-5.87, 7.89, 20.3], [0.04, 3.85, 22.37], [2.04, 5.97, 22.27], [2.03, 5.75, 24.34], [0.04, 5.8, 24.26], [-5.75, 7.88, 24.06], [0.44, 7.91, 6.53], [-2.1, 1.96, 6.52], [-1.84, 1.99, 8.39], [-0.04, 9.79, 8.44], [1.84, 7.85, 8.4], [0.21, 7.89, 10.44], [-2.05, 1.95, 10.41], [-1.96, 1.96, 12.37], [0.0, 9.82, 12.37], [1.96, 7.86, 12.37], [0.0, 7.86, 14.34], [-1.96, 1.96, 14.34], [-1.96, 1.96, 16.3], [0.0, 9.82, 16.3], [1.96, 7.86, 16.3], [0.0, 7.86, 18.27], [-1.96, 1.96, 18.27], [-1.9, 1.93, 20.25], [-3.94, 2.01, 20.31], [1.95, 7.91, 20.31], [0.19, 7.63, 22.25], [-1.82, 2.18, 22.26], [-2.04, 1.88, 24.23], [-3.91, 2.09, 23.9], [1.91, 7.95, 24.09], [-1.66, 1.41, 36.72], [-1.41, 3.13, 36.47], [-3.54, 2.42, 35.88], [-1.91, 9.52, 35.66], [-5.63, 3.36, 35.2], [-0.95, 1.65, 34.52], [0.7, 8.75, 34.1], [-2.98, 2.61, 33.63], [-1.28, 9.73, 33.2], [-1.54, 3.09, 32.7], [-1.31, 4.8, 32.24], [1.36, 8.97, 31.79], [-0.88, 8.22, 31.32], [-0.66, 9.93, 30.86], [-0.94, 3.3, 30.38], [-3.16, 2.55, 29.89], [-2.94, 4.26, 29.44], [-0.26, 8.44, 29.03], [-0.52, 1.8, 28.52], [-2.25, 9.42, 28.0], [-2.54, 2.75, 27.63], [-0.77, 9.93, 26.87], [-4.5, 3.75, 26.76], [-2.81, 10.91, 26.2], [-4.61, 10.25, 36.72], [-0.43, 0.19, 36.47], [1.37, 7.34, 35.88], [-0.92, 6.57, 35.66], [-0.72, 8.28, 35.2], [-3.9, 10.49, 34.52], [1.68, 5.8, 34.1], [1.93, 7.52, 33.63], [-0.3, 6.78, 33.2], [3.37, 8.0, 32.7], [-0.33, 1.86, 32.24], [2.34, 6.02, 31.79], [0.1, 5.27, 31.32], [0.32, 6.99, 30.86], [0.05, 0.34, 30.39], [1.76, 7.46, 29.9], [-1.95, 1.32, 29.45], [0.73, 5.48, 29.0], [-3.46, 10.64, 28.49], [-1.25, 6.45, 28.04], [2.39, 7.69, 27.64], [0.23, 6.97, 27.0], [0.38, 8.66, 26.73], [-1.77, 7.9, 26.26], [-3.63, 7.31, 36.72], [-3.37, 9.03, 36.47], [-5.51, 8.32, 35.88], [0.06, 3.62, 35.66], [0.26, 5.33, 35.2], [-2.92, 7.54, 34.52], [-5.19, 6.79, 34.1], [-4.94, 8.51, 33.63], [0.68, 3.83, 33.2], [-3.5, 8.99, 32.7], [-3.28, 10.7, 32.24], [-4.54, 7.0, 31.79], [1.09, 2.33, 31.32], [1.3, 4.04, 30.85], [-2.89, 9.19, 30.38], [-5.12, 8.45, 29.9], [2.96, 6.23, 29.45], [-6.15, 6.46, 29.0], [-2.47, 7.69, 28.51], [-0.3, 3.52, 28.04], [-4.47, 8.65, 27.67], [1.23, 4.01, 27.01], [1.42, 5.72, 26.73], [-0.72, 5.0, 26.17], [-2.64, 4.36, 36.72], [-2.39, 6.08, 36.47], [-4.52, 5.37, 35.88], [-6.82, 4.61, 35.66], [-6.62, 6.31, 35.2], [-1.94, 4.59, 34.52], [-4.21, 3.84, 34.1], [-3.96, 5.56, 33.63], [-6.19, 4.81, 33.2], [-2.52, 6.04, 32.7], [-2.3, 7.75, 32.24], [-3.56, 4.06, 31.79], [-5.79, 3.31, 31.32], [-5.57, 5.02, 30.86], [-1.91, 6.23, 30.38], [-4.13, 5.5, 29.9], [-3.92, 7.2, 29.44], [-5.17, 3.52, 29.04], [-1.49, 4.74, 28.46], [-7.15, 4.49, 28.05], [-3.49, 5.71, 27.63], [-5.65, 4.98, 26.99], [-5.49, 6.68, 26.68], [0.2, 2.05, 26.31]], "largest_force_eV_per_A": 0.056}, "notes_on_the_results": {"warnings": ["The Fermi level has reached r²SCAN's own conduction band, whose carriers hold it back, so the barriers are less sure. The edges are read just behind the relaxed atoms."]}, "run_times": ["structure search with the learned potential PET-MAD and D3 (221 atoms): 688 s on 16 vCPUs (AMD EPYC).", "r²SCAN+rVV10 potentials and edges of a bulk crystal in our DFT code (5 atoms): 7 s on 16 vCPUs (AMD EPYC).", "HSE06 band edges of a bulk crystal in our DFT code (5 atoms): 5 s on 16 vCPUs (AMD EPYC).", "r²SCAN+rVV10 relaxation of a slab in our DFT code, 7 runs (96 to 221 atoms): 63 to 711 s each on 16 vCPUs (Intel Xeon).", "r²SCAN+rVV10 single point of a slab in our DFT code, 3 runs (221 atoms): 263 to 417 s each on 60 vCPUs (AMD EPYC, Intel Xeon).", "r²SCAN+rVV10 single point of a slab in our DFT code, 4 runs (96 to 125 atoms): 56 to 271 s each on 16 vCPUs (Intel Xeon)."]}